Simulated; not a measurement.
{"material": "Im-3 IrP₃(110) on Fm-3m Mg₂Sn(110)", "family": "junctions of semiconductors and insulators", "design": {"substrate": "Mg2Sn", "film": "IrP3", "fit": 1}, "method": "One abrupt interface between two stoichiometric slabs in vacuum, at 0 K, with the film strained to the substrate. Indices are on the axes of each space group's standard setting. Each crystal was relaxed beforehand in r²SCAN+rVV10 in VASP. The learned potential PET-MAD ranked its faces and endings, and with D3 chose the arrangement, and but for magnetic metals and some other magnets set the film's thinning and inner displacements and each slab's far face, which DFT holds as they are. r²SCAN+rVV10 in our DFT code (PAW, 480 eV, dipole correction) relaxed up to 6 Å on each side of the interface, and the same atoms of each slab alone, for up to three pairs of endings. The values are those of the pair with the highest work of separation less the cost of its two cuts, which is the potential's less what the bare slabs gain in DFT. Band edges are those of the unstrained bulk crystals in HSE06, plus any spin–orbit shift from r²SCAN in VASP, lined up by the atoms' potentials in each slab's middle, and followed to the interface along any field there.", "check_against_measurements": {"summary": "The valence offsets were compared with published measurements on 103 pairs, whatever face was measured, and the conduction offsets on 40, many of them derived from measured gaps. They were 0.91 and 0.93 eV off (root mean square). Half of the valence offsets were within 0.38 eV, but 19 missed by over 1 eV, and the worst by 3.9 eV. Sorted afterwards, those with a face that is said to be made neutral by a partly filled plane, or with a warning of a field, did no better than predicting no change, and those with a gap of over 6 eV were about 1.2 eV off. The work and the dipole are unchecked. About a fifth of the library was added after this comparison: most of its magnets, ordered alloys and semimetals, every crystal of over 24 atoms, and those with Pr, Nd or a noble gas.", "properties": {"valence offset": {"bar": "missed, with a mean error in a change of 0.92 eV, against a bar of 0.35 and 1.76 for predicting no change", "least_change_taken_as_resolved": "0.95 eV"}, "conduction offset": {"bar": "missed, with a mean error in a change of 0.70 eV, against a bar of 0.35 and 1.42 for predicting no change", "least_change_taken_as_resolved": "0.95 eV"}}}, "known_limit": "Our DFT code often warns that a k-mesh, which is shifted off Γ, lacks the crystal's symmetry. For 107 bulk crystals with that warning, the HSE06 gaps were within 0.1 eV of VASP's. Its effect on the slabs is untested.", "warnings": ["Nothing tests how far the two crystals would react in time, or whether this interface could be grown. Other faces, endings or oxygen contents can give very different values."], "caution": "Some of these results are doubtful; see the notes after them.", "substrate": {"formula": "Mg2Sn", "space_group": "Fm-3m", "lattice_lengths_A": [6.737, 6.737, 6.737], "face": "(110)", "cells_in_the_ending": 1, "outer_planes_before_relaxing": "Mg₂Sn, Mg₂Sn at 2.4 Å", "on_the_relaxed_bare_face": "each element's outermost atom lies at a depth of 0.0 Å for Sn and 0.3 Å for Mg", "hse06_gap_eV": 0.04, "r2scan_rvv10_gap_without_spin_orbit_coupling_eV": 0.2, "spin_orbit_coupling_included": true, "bare_ionisation_energy_eV": 3.89, "bare_electron_affinity_eV": 3.85}, "film": {"formula": "IrP3", "space_group": "Im-3", "lattice_lengths_A": [8.019, 8.019, 8.019], "face": "(110)", "cells_in_the_ending": 1, "outer_planes_before_relaxing": "Ir, P₂ at 0.8 Å, P at 1.2 Å, P₂ at 2.0 Å (the cut goes through a plane of Ir₂, and leaves it partly filled, with Ir)", "on_the_relaxed_bare_face": "each element's outermost atom lies at a depth of 0.0 Å for Ir and 0.5 Å for P", "note": "The lattice lengths are the unstrained crystal's, and the bare levels the strained film's.", "hse06_gap_eV": 0.7, "r2scan_rvv10_gap_without_spin_orbit_coupling_eV": 0.28, "spin_orbit_coupling_included": true, "bare_ionisation_energy_eV": 4.15, "bare_electron_affinity_eV": 3.46}, "fit": "2 cells of IrP₃(110) on 3 of Mg₂Sn(110), with [001] along [1-1-2], in 96.3 Å² and 218 atoms; the film is strained by +2.9% and +2.9% in the plane and −1.8% along its normal", "values": {"valence_offset_eV": 0.2, "conduction_offset_eV": 0.85, "work_of_separation_J_per_m2": 1.92, "shortest_distance_across_A": 2.49, "interface_dipole_eV": 0.46, "alignment": "a broken gap (type III), with the lower conduction edge in Mg₂Sn and the higher valence edge in IrP₃"}, "standard_errors": {"valence_offset_eV": 0.2, "conduction_offset_eV": 0.2, "interface_dipole_eV": 0.2}, "definitions": {"valence_offset_eV": "The film's valence edge less the substrate's.", "conduction_offset_eV": "The film's conduction edge less the substrate's.", "work_of_separation_J_per_m2": "The energy to part the interface into two relaxed slabs, with the film still strained.", "shortest_distance_across_A": "The shortest distance between an atom of the substrate and one of the film.", "interface_dipole_eV": "How far joining raises the film's levels against the substrate's, from where a common vacuum level puts them.", "standard_errors": "Rough allowances for tied endings, a field in a slab, charge in r²SCAN's bands or a semimetal's gap on the k-mesh. They aren't statistical, and leave out the method's own error."}, "search": ["the learned potential PET-MAD, with D3's dispersion, relaxed 32 placings, and has a work of separation of 2.00 J/m² for this one", "Mg₂Sn ends, before relaxing and in one cell of its face, in Mg₂Sn, Mg₂Sn at 2.4 Å", "IrP₃ ends, before relaxing and in one cell of its face, in Ir, P₂ at 0.8 Å, P at 1.2 Å, P₂ at 2.0 Å (the cut goes through a plane of Ir₂, and leaves it partly filled, with Ir)"], "other_endings": [], "bonding": "shortest distance across 2.49 Å (P–Mg, the film's atom first); contacts within 1.17 times their covalent radii and 0.7 Å of both atoms' shortest: P–Mg 12.5 per nm² at 2.49–2.79 Å, P–Sn 2.1 per nm² at 2.58–2.62 Å, Ir–Mg 6.2 per nm² at 2.66–3.24 Å, Ir–Sn 3.1 per nm² at 2.72–3.00 Å", "structure": {"cell_A": [[4.764, 6.737, 0.0], [-9.528, 6.737, 0.0], [0.0, 0.0, 60.48]], "symbols": "Mg Mg Sn Mg Mg Sn Mg Mg Sn Mg Mg Sn Mg Mg Sn Mg Mg Sn Mg Mg Sn Mg Mg Sn Mg Mg Sn Mg Mg Sn Mg Mg Sn Mg Mg Sn Mg Mg Sn Mg Mg Sn Mg Mg Sn Mg Mg Sn Mg Mg Sn Mg Mg Sn Mg Mg Sn Mg Mg Sn Mg Mg Sn Mg Mg Sn Mg Mg Sn Mg Mg Sn Mg Mg Sn Mg Mg Sn Mg Mg Sn Mg Mg Sn Mg Mg Sn Mg Mg Sn Ir P P P P P P Ir Ir P P P P P P Ir Ir P P P P P P Ir Ir P P P P P P Ir Ir P P P P P P Ir Ir P P P P P P Ir Ir P P P P P P Ir Ir P P P P P P Ir Ir P P P P P P Ir Ir P P P P P P Ir Ir P P P P P P Ir Ir P P P P P P Ir Ir P P P P P P Ir Ir P P P P P P Ir Ir P P P P P P Ir Ir P P P P P P Ir", "substrate_atoms": 90, "positions_from_the_learned_potential_A": [[-4.76, 11.65, 8.18], [-4.76, 8.56, 8.18], [-2.38, 10.11, 7.89], [-2.38, 8.47, 10.36], [-2.38, 11.74, 10.36], [-4.77, 6.74, 10.39], [-4.76, 11.79, 12.78], [-4.76, 8.42, 12.78], [-2.38, 10.11, 12.78], [-2.38, 8.42, 15.16], [-7.15, 5.05, 15.16], [-4.76, 6.74, 15.16], [-4.76, 11.79, 17.55], [-4.76, 8.42, 17.55], [-2.38, 10.11, 17.55], [-2.38, 8.42, 19.93], [-7.15, 5.05, 19.93], [-4.76, 6.74, 19.93], [-4.76, 11.79, 22.31], [-4.76, 8.42, 22.31], [-2.38, 10.11, 22.31], [-2.38, 8.42, 24.69], [-2.38, 11.79, 24.69], [-4.76, 6.74, 24.69], [-4.9, 11.84, 27.78], [-4.81, 8.45, 27.06], [-2.42, 10.21, 27.01], [-2.39, 8.3, 29.04], [-2.47, 11.67, 29.64], [-4.83, 6.75, 29.42], [0.0, 4.91, 8.18], [0.0, 1.83, 8.18], [-7.14, 10.11, 7.89], [-7.15, 8.47, 10.36], [2.38, 5.0, 10.36], [4.76, 6.74, 10.39], [0.0, 5.05, 12.78], [-0.0, 1.68, 12.78], [2.38, 3.37, 12.78], [-7.15, 8.42, 15.16], [2.38, 5.05, 15.16], [-0.0, 0.0, 15.16], [-0.0, 5.05, 17.55], [-0.0, 1.68, 17.55], [2.38, 3.37, 17.55], [-7.15, 8.42, 19.93], [2.38, 5.05, 19.93], [-0.0, 0.0, 19.93], [0.0, 5.05, 22.31], [-0.0, 1.68, 22.31], [2.38, 3.37, 22.31], [-7.15, 8.42, 24.69], [2.38, 5.05, 24.69], [-0.0, 0.0, 24.69], [0.04, 4.93, 26.89], [0.01, 1.62, 27.06], [-7.17, 10.0, 27.17], [-7.59, 8.01, 30.18], [2.1, 4.42, 29.83], [2.77, 7.34, 29.04], [-4.76, 4.91, 8.18], [0.0, 8.56, 8.18], [-2.38, 3.37, 7.89], [-2.38, 1.73, 10.36], [-2.38, 5.0, 10.36], [-0.0, 6.74, 10.39], [-4.76, 5.05, 12.78], [-0.0, 8.42, 12.78], [-2.38, 3.37, 12.78], [-2.38, 1.68, 15.16], [-2.38, 5.05, 15.16], [0.0, 6.74, 15.16], [-4.76, 5.05, 17.55], [-0.0, 8.42, 17.55], [-2.38, 3.37, 17.55], [-2.38, 1.68, 19.93], [-2.38, 5.05, 19.93], [0.0, 6.74, 19.93], [-4.76, 5.05, 22.31], [-0.0, 8.42, 22.31], [-2.38, 3.37, 22.31], [-2.38, 1.68, 24.69], [-2.38, 5.05, 24.69], [-0.0, 6.74, 24.69], [-4.72, 5.05, 27.07], [0.0, 8.45, 27.0], [-2.41, 3.36, 26.99], [0.17, 9.2, 30.61], [-1.56, 3.81, 29.64], [-0.06, 6.53, 29.2], [-6.94, 9.34, 52.59], [-4.82, 8.97, 52.05], [-3.91, 10.96, 51.98], [-1.03, 7.72, 51.66], [2.38, 3.82, 50.8], [3.84, 5.52, 50.82], [0.33, 6.68, 50.16], [-2.24, 11.01, 50.08], [-4.56, 7.62, 50.11], [-2.41, 8.62, 50.04], [-4.38, 11.36, 49.21], [-5.69, 9.49, 49.23], [-1.06, 7.64, 48.49], [-4.4, 6.42, 48.08], [-5.8, 4.46, 48.08], [-2.2, 5.91, 47.29], [-6.96, 9.28, 47.29], [-7.14, 5.42, 46.53], [-5.77, 7.36, 46.53], [-5.73, 10.93, 46.1], [-2.37, 7.17, 45.32], [-1.06, 9.02, 45.32], [-4.4, 9.99, 44.54], [-4.58, 7.6, 44.51], [-2.2, 10.96, 44.51], [2.38, 5.2, 44.47], [0.36, 8.02, 43.7], [-0.95, 6.17, 43.7], [-5.82, 11.0, 42.91], [-2.03, 9.78, 42.49], [-3.4, 7.83, 42.49], [-6.97, 9.28, 41.72], [-2.2, 5.91, 41.72], [-4.76, 8.79, 40.96], [-3.38, 10.73, 40.96], [-0.97, 7.57, 40.53], [2.39, 3.8, 39.75], [3.7, 5.65, 39.75], [0.37, 6.62, 38.97], [-2.2, 10.97, 38.94], [-4.58, 7.6, 38.94], [-2.39, 8.57, 38.9], [-4.41, 11.39, 38.13], [-5.72, 9.54, 38.13], [-1.05, 7.63, 37.34], [-4.41, 6.41, 36.92], [-5.79, 4.46, 36.92], [-2.21, 5.92, 36.16], [-6.97, 9.28, 36.16], [-7.14, 5.39, 35.36], [-5.78, 7.36, 35.41], [-5.75, 10.95, 34.97], [-2.4, 7.2, 34.22], [-1.08, 9.04, 34.21], [-4.4, 10.01, 33.43], [-4.62, 7.62, 33.41], [-2.22, 10.95, 33.33], [2.42, 5.22, 33.3], [0.33, 7.99, 32.74], [-0.97, 6.21, 32.61], [-5.7, 11.05, 31.76], [-2.28, 9.71, 31.25], [-3.53, 7.86, 31.41], [-2.22, 6.12, 30.77], [0.21, 9.34, 52.59], [-2.44, 2.24, 52.05], [-1.52, 4.22, 51.98], [-8.18, 7.72, 51.66], [-4.76, 3.82, 50.8], [-3.3, 5.52, 50.82], [-6.82, 6.68, 50.16], [0.14, 4.27, 50.08], [2.58, 7.62, 50.11], [-0.03, 1.88, 50.04], [-2.0, 4.62, 49.21], [-3.3, 2.75, 49.23], [-8.21, 7.64, 48.49], [2.74, 6.42, 48.08], [1.35, 4.46, 48.08], [-4.58, 12.65, 47.29], [0.18, 9.28, 47.29], [0.01, 5.42, 46.53], [1.38, 7.36, 46.53], [-3.35, 4.2, 46.1], [0.01, 0.43, 45.32], [1.32, 2.28, 45.32], [-2.01, 3.25, 44.54], [2.56, 7.6, 44.51], [0.18, 4.23, 44.51], [-4.77, 5.2, 44.47], [-6.79, 8.02, 43.7], [-8.1, 6.17, 43.7], [-3.43, 4.26, 42.91], [0.35, 3.04, 42.49], [-1.02, 1.09, 42.49], [0.18, 9.28, 41.72], [-4.58, 12.65, 41.72], [-2.37, 2.05, 40.96], [-1.0, 4.0, 40.96], [-8.11, 7.57, 40.53], [-4.75, 3.8, 39.75], [-3.44, 5.65, 39.75], [-6.78, 6.62, 38.97], [0.18, 4.23, 38.94], [2.57, 7.6, 38.94], [-0.01, 1.83, 38.9], [-2.02, 4.65, 38.13], [-3.33, 2.8, 38.13], [-8.2, 7.63, 37.34], [2.74, 6.41, 36.92], [1.36, 4.46, 36.92], [-4.58, 12.65, 36.14], [0.18, 9.29, 36.17], [0.02, 5.4, 35.37], [1.4, 7.38, 35.39], [-3.36, 4.21, 34.96], [0.0, 0.45, 34.17], [1.33, 2.3, 34.15], [-1.99, 3.3, 33.43], [2.58, 7.63, 33.38], [0.21, 4.24, 33.35], [-4.77, 5.2, 33.3], [-6.82, 8.01, 32.61], [-8.16, 6.16, 32.48], [-3.28, 4.35, 31.76], [0.22, 3.04, 31.23], [-1.0, 1.19, 31.34], [-4.74, 12.76, 30.56]], "relaxed_positions_A": [[-4.76, 11.65, 8.18], [-4.76, 8.56, 8.18], [-2.38, 10.11, 7.89], [-2.38, 8.47, 10.36], [-2.38, 11.74, 10.36], [-4.77, 6.74, 10.39], [-4.76, 11.79, 12.78], [-4.76, 8.42, 12.78], [-2.38, 10.11, 12.78], [-2.38, 8.42, 15.16], [-7.15, 5.05, 15.16], [-4.76, 6.74, 15.16], [-4.76, 11.79, 17.55], [-4.76, 8.42, 17.55], [-2.38, 10.11, 17.55], [-2.38, 8.42, 19.93], [-7.15, 5.05, 19.93], [-4.76, 6.74, 19.93], [-4.76, 11.79, 22.31], [-4.76, 8.42, 22.31], [-2.38, 10.11, 22.31], [-2.38, 8.42, 24.69], [-2.38, 11.79, 24.69], [-4.76, 6.74, 24.69], [-4.88, 11.85, 27.82], [-4.81, 8.46, 27.05], [-2.4, 10.22, 27.04], [-2.37, 8.22, 28.99], [-2.46, 11.68, 29.67], [-4.84, 6.75, 29.45], [0.0, 4.91, 8.18], [0.0, 1.83, 8.18], [-7.14, 10.11, 7.89], [-7.15, 8.47, 10.36], [2.38, 5.0, 10.36], [4.76, 6.74, 10.39], [0.0, 5.05, 12.78], [0.0, 1.68, 12.78], [2.38, 3.37, 12.78], [-7.15, 8.42, 15.16], [2.38, 5.05, 15.16], [0.0, 0.0, 15.16], [0.0, 5.05, 17.55], [0.0, 1.68, 17.55], [2.38, 3.37, 17.55], [-7.15, 8.42, 19.93], [2.38, 5.05, 19.93], [0.0, 0.0, 19.93], [0.0, 5.05, 22.31], [0.0, 1.68, 22.31], [2.38, 3.37, 22.31], [-7.15, 8.42, 24.69], [2.38, 5.05, 24.69], [0.0, 0.0, 24.69], [0.04, 4.95, 26.9], [0.01, 1.64, 27.04], [-7.17, 10.01, 27.21], [-7.62, 8.02, 30.12], [2.08, 4.45, 29.87], [2.81, 7.3, 29.05], [-4.76, 4.91, 8.18], [0.0, 8.56, 8.18], [-2.38, 3.37, 7.89], [-2.38, 1.73, 10.36], [-2.38, 5.0, 10.36], [-0.0, 6.74, 10.39], [-4.76, 5.05, 12.78], [0.0, 8.42, 12.78], [-2.38, 3.37, 12.78], [-2.38, 1.68, 15.16], [-2.38, 5.05, 15.16], [0.0, 6.74, 15.16], [-4.76, 5.05, 17.55], [0.0, 8.42, 17.55], [-2.38, 3.37, 17.55], [-2.38, 1.68, 19.93], [-2.38, 5.05, 19.93], [0.0, 6.74, 19.93], [-4.76, 5.05, 22.31], [0.0, 8.42, 22.31], [-2.38, 3.37, 22.31], [-2.38, 1.68, 24.69], [-2.38, 5.05, 24.69], [0.0, 6.74, 24.69], [-4.69, 5.06, 27.1], [0.02, 8.42, 27.03], [-2.4, 3.35, 27.01], [0.16, 9.2, 30.55], [-1.61, 3.82, 29.61], [-0.01, 6.51, 29.26], [-6.96, 9.34, 52.63], [-4.85, 8.98, 52.09], [-3.94, 10.96, 52.03], [-1.06, 7.72, 51.71], [2.35, 3.82, 50.84], [3.81, 5.53, 50.87], [0.3, 6.68, 50.2], [-2.27, 11.01, 50.13], [-4.59, 7.62, 50.16], [-2.44, 8.63, 50.08], [-4.41, 11.37, 49.25], [-5.71, 9.49, 49.28], [-1.09, 7.64, 48.54], [-4.43, 6.42, 48.13], [-5.83, 4.47, 48.13], [-2.23, 5.92, 47.34], [-6.99, 9.29, 47.34], [-7.17, 5.42, 46.57], [-5.79, 7.37, 46.57], [-5.76, 10.94, 46.15], [-2.4, 7.18, 45.36], [-1.09, 9.03, 45.36], [-4.42, 10.0, 44.59], [-4.61, 7.6, 44.56], [-2.23, 10.97, 44.56], [2.35, 5.21, 44.52], [0.33, 8.02, 43.74], [-0.98, 6.17, 43.75], [-5.84, 11.0, 42.96], [-2.06, 9.78, 42.53], [-3.43, 7.84, 42.54], [-7.0, 9.29, 41.77], [-2.23, 5.92, 41.77], [-4.78, 8.79, 41.0], [-3.41, 10.74, 41.0], [-0.99, 7.57, 40.58], [2.36, 3.81, 39.79], [3.67, 5.66, 39.79], [0.34, 6.63, 39.02], [-2.23, 10.97, 38.99], [-4.61, 7.6, 38.99], [-2.42, 8.58, 38.95], [-4.44, 11.39, 38.18], [-5.74, 9.54, 38.18], [-1.08, 7.63, 37.39], [-4.44, 6.41, 36.97], [-5.81, 4.47, 36.97], [-2.23, 5.92, 36.2], [-7.0, 9.29, 36.2], [-7.17, 5.41, 35.4], [-5.8, 7.36, 35.44], [-5.78, 10.95, 35.0], [-2.43, 7.2, 34.25], [-1.11, 9.05, 34.24], [-4.44, 10.02, 33.45], [-4.64, 7.63, 33.43], [-2.25, 10.97, 33.38], [2.4, 5.21, 33.35], [0.3, 8.03, 32.74], [-0.98, 6.22, 32.66], [-5.72, 11.08, 31.79], [-2.3, 9.73, 31.28], [-3.53, 7.89, 31.41], [-2.23, 6.13, 30.79], [0.18, 9.34, 52.63], [-2.47, 2.24, 52.09], [-1.55, 4.22, 52.03], [-8.21, 7.72, 51.71], [-4.79, 3.82, 50.84], [-3.33, 5.53, 50.87], [-6.84, 6.68, 50.2], [0.11, 4.28, 50.13], [2.56, 7.62, 50.16], [-0.06, 1.89, 50.08], [-2.03, 4.63, 49.25], [-3.33, 2.76, 49.28], [-8.24, 7.64, 48.54], [2.71, 6.42, 48.13], [1.32, 4.47, 48.13], [-4.61, 12.66, 47.34], [0.16, 9.29, 47.34], [-0.02, 5.42, 46.57], [1.35, 7.37, 46.57], [-3.38, 4.2, 46.15], [-0.02, 0.44, 45.36], [1.29, 2.29, 45.36], [-2.04, 3.26, 44.59], [2.53, 7.6, 44.56], [0.15, 4.23, 44.56], [-4.8, 5.21, 44.52], [-6.82, 8.02, 43.74], [-8.13, 6.17, 43.75], [-3.46, 4.26, 42.96], [0.33, 3.04, 42.53], [-1.05, 1.1, 42.54], [0.15, 9.29, 41.77], [-4.61, 12.66, 41.77], [-2.4, 2.06, 41.0], [-1.03, 4.0, 41.0], [-8.14, 7.57, 40.58], [-4.78, 3.81, 39.79], [-3.47, 5.66, 39.79], [-6.81, 6.63, 39.02], [0.15, 4.23, 38.99], [2.54, 7.6, 38.99], [-0.03, 1.84, 38.95], [-2.05, 4.65, 38.18], [-3.36, 2.8, 38.18], [-8.23, 7.63, 37.39], [2.71, 6.41, 36.97], [1.33, 4.47, 36.97], [-4.61, 12.65, 36.19], [0.15, 9.3, 36.21], [-0.01, 5.42, 35.42], [1.36, 7.37, 35.44], [-3.39, 4.21, 35.0], [-0.03, 0.44, 34.2], [1.29, 2.3, 34.19], [-2.02, 3.29, 33.47], [2.53, 7.64, 33.43], [0.17, 4.25, 33.4], [-4.78, 5.19, 33.33], [-6.86, 8.02, 32.63], [-8.18, 6.18, 32.54], [-3.28, 4.34, 31.78], [0.14, 3.07, 31.28], [-1.04, 1.2, 31.38], [-4.72, 12.77, 30.58]], "largest_force_eV_per_A": 0.042}, "notes_on_the_results": {"warnings": ["r²SCAN all but closes Mg₂Sn's gap, so its edges are less sure.", "Alone, the slab of IrP₃ has states deep in its gap, as a face that isn't fully reconstructed does. Its bare levels, the dipole and the work may therefore be far from a real surface's, and so may the line-up where the crystals hardly bond.", "In r²SCAN's narrower gaps the two crystals' bands overlap, so charge that passes between them may make the offsets too small.", "The joined cell has rearranged, moving an atom of Mg in Mg₂Sn by 2.6 Å, and another search could end elsewhere."]}, "run_times": ["structure search with the learned potential PET-MAD and D3 (218 atoms): 335 s on 16 vCPUs (Intel Xeon).", "r²SCAN+rVV10 potentials and edges of a bulk crystal in our DFT code, 2 runs (3 to 16 atoms): 4 to 5 s each on 16 vCPUs (AMD EPYC).", "HSE06 band edges of a bulk crystal in our DFT code, 2 runs (3 to 16 atoms): 6 to 12 s each on 16 vCPUs (AMD EPYC).", "r²SCAN+rVV10 relaxation of a slab in our DFT code, 3 runs (90 to 218 atoms): 58 to 943 s each on 16 vCPUs (Intel Xeon).", "r²SCAN+rVV10 single point of a slab in our DFT code, 3 runs (90 to 218 atoms): 107 to 401 s each on 16 vCPUs (Intel Xeon)."]}